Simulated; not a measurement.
{"material": "P6₃/mmc Zr₂N₂S(0001) on Pnma TaVO₅(010)", "family": "junctions of semiconductors and insulators", "design": {"substrate": "TaVO5", "film": "Zr2N2S", "fit": 1}, "method": "One abrupt interface between two stoichiometric slabs in vacuum, at 0 K, with the film strained to the substrate. Indices are on the axes of each space group's standard setting. Each crystal was relaxed beforehand in r²SCAN+rVV10 in VASP. The learned potential PET-MAD ranked its faces and endings, and with D3 chose the arrangement, and but for magnetic metals and some other magnets set the film's thinning and inner displacements and each slab's far face, which DFT holds as they are. r²SCAN+rVV10 in our DFT code (PAW, 480 eV, dipole correction) relaxed up to 6 Å on each side of the interface, and the same atoms of each slab alone, for up to three pairs of endings. The values are those of the pair with the highest work of separation less the cost of its two cuts, which is the potential's less what the bare slabs gain in DFT. Band edges are those of the unstrained bulk crystals in HSE06, plus any spin–orbit shift from r²SCAN in VASP, lined up by the atoms' potentials in each slab's middle, and followed to the interface along any field there.", "check_against_measurements": {"summary": "The valence offsets were compared with published measurements on 103 pairs, whatever face was measured, and the conduction offsets on 40, many of them derived from measured gaps. They were 0.91 and 0.93 eV off (root mean square). Half of the valence offsets were within 0.38 eV, but 19 missed by over 1 eV, and the worst by 3.9 eV. Sorted afterwards, those with a face that is said to be made neutral by a partly filled plane, or with a warning of a field, did no better than predicting no change, and those with a gap of over 6 eV were about 1.2 eV off. The work and the dipole are unchecked. About a fifth of the library was added after this comparison: most of its magnets, ordered alloys and semimetals, every crystal of over 24 atoms, and those with Pr, Nd or a noble gas.", "properties": {"valence offset": {"bar": "missed, with a mean error in a change of 0.92 eV, against a bar of 0.35 and 1.76 for predicting no change", "least_change_taken_as_resolved": "0.95 eV"}, "conduction offset": {"bar": "missed, with a mean error in a change of 0.70 eV, against a bar of 0.35 and 1.42 for predicting no change", "least_change_taken_as_resolved": "0.95 eV"}}}, "warnings": ["Only those faces of TaVO₅ that have small cells were tried, so it may have one of lower energy.", "Nothing tests how far the two crystals would react in time, or whether this interface could be grown. Other faces, endings or oxygen contents can give very different values."], "caution": "Some of these results are doubtful; see the notes after them.", "substrate": {"formula": "TaVO5", "space_group": "Pnma", "lattice_lengths_A": [11.886, 5.54, 6.951], "face": "(010)", "cells_in_the_ending": 1, "outer_planes_before_relaxing": "O₃, Ta₂V₂O₄ at 1.4 Å, O₆ at 2.8 Å (the cut goes through a plane of O₆, and leaves it partly filled, with O₃)", "on_the_relaxed_bare_face": "each element's outermost atom lies at a depth of 0.0 Å for O, 1.5 Å for V and 1.6 Å for Ta", "hse06_gap_eV": 3.5, "r2scan_rvv10_gap_without_spin_orbit_coupling_eV": 2.52, "spin_orbit_coupling_included": true, "bare_ionisation_energy_eV": 9.57, "bare_electron_affinity_eV": 6.07}, "film": {"formula": "Zr2N2S", "space_group": "P6_3/mmc", "lattice_lengths_A": [3.612, 3.612, 12.842], "face": "(0001)", "cells_in_the_ending": 1, "outer_planes_before_relaxing": "N, Zr at 0.4 Å, S at 2.3 Å", "on_the_relaxed_bare_face": "each element's outermost atom lies at a depth of 0.0 Å for N, 0.6 Å for Zr and 2.5 Å for S", "note": "The lattice lengths are the unstrained crystal's, and the bare levels the strained film's.", "hse06_gap_eV": 1.43, "r2scan_rvv10_gap_without_spin_orbit_coupling_eV": 0.88, "spin_orbit_coupling_included": true, "bare_ionisation_energy_eV": 5.86, "bare_electron_affinity_eV": 4.43}, "fit": "8 cells of Zr₂N₂S(0001) on 1 of TaVO₅(010), with [11-20] along [001], in 82.6 Å² and 258 atoms; the film is strained by −3.8% and −5.0% in the plane and +3.5% along its normal", "values": {"valence_offset_eV": 2.83, "conduction_offset_eV": 0.76, "work_of_separation_J_per_m2": 0.89, "shortest_distance_across_A": 2.03, "interface_dipole_eV": -0.88, "alignment": "staggered (type II), with the lower conduction edge in TaVO₅ and the higher valence edge in Zr₂N₂S"}, "standard_errors": {"valence_offset_eV": 0.2, "conduction_offset_eV": 0.2, "interface_dipole_eV": 0.2}, "definitions": {"valence_offset_eV": "The film's valence edge less the substrate's.", "conduction_offset_eV": "The film's conduction edge less the substrate's.", "work_of_separation_J_per_m2": "The energy to part the interface into two relaxed slabs, with the film still strained.", "shortest_distance_across_A": "The shortest distance between an atom of the substrate and one of the film.", "interface_dipole_eV": "How far joining raises the film's levels against the substrate's, from where a common vacuum level puts them.", "standard_errors": "Rough allowances for tied endings, a field in a slab, charge in r²SCAN's bands or a semimetal's gap on the k-mesh. They aren't statistical, and leave out the method's own error."}, "search": ["the learned potential PET-MAD, with D3's dispersion, relaxed 32 placings, and has a work of separation of 0.97 J/m² for this one", "TaVO₅ ends, before relaxing and in one cell of its face, in O₃, Ta₂V₂O₄ at 1.4 Å, O₆ at 2.8 Å (the cut goes through a plane of O₆, and leaves it partly filled, with O₃)", "Zr₂N₂S ends, before relaxing and in one cell of its face, in N, Zr at 0.4 Å, S at 2.3 Å"], "other_endings": [], "bonding": "shortest distance across 2.03 Å (N–Ta, the film's atom first); contacts within 1.17 times their covalent radii and 0.7 Å of both atoms' shortest: N–Ta 2.4 per nm² at 2.03–2.12 Å, Zr–O 9.7 per nm² at 2.12–2.72 Å, N–V 2.4 per nm² at 2.14–2.34 Å", "structure": {"cell_A": [[6.951, 0.0, 0.0], [0.0, 11.886, 0.0], [0.0, 0.0, 60.48]], "symbols": "O O O Ta Ta V V O O O O O O O O O O Ta Ta V V O O O O O O O O O O Ta Ta V V O O O O O O O O O O Ta Ta V V O O O O O O O O O O Ta Ta V V O O O O O O O O O O Ta Ta V V O O O O O O O O O O Ta Ta V V O O O O O O O N Zr S Zr N N Zr S Zr N N Zr S Zr N N Zr S Zr N N Zr S Zr N N Zr S Zr N N Zr S Zr N N Zr S Zr N N Zr S Zr N N Zr S Zr N N Zr S Zr N N Zr S Zr N N Zr S Zr N N Zr S Zr N N Zr S Zr N N Zr S Zr N N Zr S Zr N N Zr S Zr N N Zr S Zr N N Zr S Zr N N Zr S Zr N N Zr S Zr N N Zr S Zr N N Zr S Zr N N Zr S Zr N N Zr S Zr N N Zr S Zr N N Zr S Zr N N Zr S Zr N N Zr S Zr N N Zr S Zr N N Zr S Zr N", "substrate_atoms": 98, "positions_from_the_learned_potential_A": [[5.65, 4.47, 8.01], [4.53, 10.28, 7.94], [3.22, 6.56, 7.62], [1.22, 0.95, 9.54], [2.49, 6.73, 9.17], [6.74, 4.22, 9.11], [3.51, 10.29, 9.13], [0.46, 2.47, 8.79], [2.83, 8.71, 9.33], [1.06, 5.39, 8.93], [2.18, 11.52, 8.64], [2.55, 1.63, 10.6], [0.97, 7.41, 10.61], [6.91, 0.14, 10.56], [3.63, 5.9, 10.45], [4.41, 10.78, 10.59], [5.96, 4.43, 10.67], [5.76, 11.17, 11.96], [4.68, 5.32, 11.92], [0.19, 7.84, 11.98], [3.41, 1.96, 12.11], [6.76, 9.56, 11.86], [3.6, 3.61, 12.12], [5.64, 6.99, 12.02], [4.86, 1.13, 12.12], [5.87, 4.49, 13.33], [4.56, 10.44, 13.33], [3.48, 5.94, 13.33], [0.0, 0.0, 13.33], [1.08, 7.39, 13.34], [2.4, 1.45, 13.34], [1.1, 0.69, 14.72], [2.38, 6.64, 14.72], [6.76, 4.11, 14.72], [3.67, 10.05, 14.72], [0.18, 2.42, 14.72], [3.3, 8.37, 14.72], [1.27, 4.99, 14.72], [2.21, 10.93, 14.72], [2.4, 1.45, 16.1], [1.08, 7.39, 16.1], [0.0, 0.0, 16.1], [3.48, 5.94, 16.1], [4.56, 10.44, 16.11], [5.87, 4.49, 16.11], [5.85, 11.19, 17.49], [4.57, 5.25, 17.49], [0.19, 7.78, 17.49], [3.28, 1.84, 17.49], [6.77, 9.46, 17.49], [3.65, 3.52, 17.49], [5.68, 6.9, 17.49], [4.74, 0.95, 17.49], [5.87, 4.49, 18.87], [4.56, 10.44, 18.87], [3.48, 5.94, 18.87], [0.0, 0.0, 18.87], [1.08, 7.39, 18.88], [2.4, 1.45, 18.88], [1.1, 0.69, 20.26], [2.38, 6.64, 20.26], [6.76, 4.11, 20.26], [3.67, 10.05, 20.26], [0.18, 2.42, 20.26], [3.3, 8.37, 20.26], [1.27, 4.99, 20.26], [2.21, 10.93, 20.26], [2.4, 1.43, 21.75], [1.09, 7.34, 21.73], [6.94, 0.09, 21.75], [3.49, 5.96, 21.68], [4.62, 10.53, 21.58], [5.83, 4.56, 21.59], [5.82, 11.15, 23.02], [4.64, 5.28, 23.03], [0.18, 7.82, 23.04], [3.27, 1.87, 23.1], [6.84, 9.49, 22.93], [3.77, 3.47, 23.0], [5.67, 6.95, 23.11], [4.61, 0.84, 23.28], [6.2, 4.42, 24.17], [4.39, 10.04, 24.1], [3.44, 5.84, 24.43], [6.84, 11.75, 24.58], [1.04, 7.55, 24.51], [2.26, 1.76, 24.56], [1.18, 0.69, 25.66], [2.25, 6.6, 25.72], [6.51, 3.96, 25.8], [3.77, 10.0, 25.68], [6.88, 2.22, 26.02], [3.4, 8.24, 25.99], [1.09, 5.05, 25.99], [2.34, 11.06, 25.58], [3.32, 5.89, 27.17], [5.07, 10.76, 26.37], [4.95, 4.24, 26.27], [3.3, 7.9, 52.86], [1.56, 6.92, 52.24], [1.56, 8.89, 50.33], [1.56, 6.92, 48.42], [3.3, 7.9, 47.91], [1.56, 6.93, 46.15], [3.3, 7.91, 45.64], [1.56, 8.9, 43.71], [3.3, 7.91, 41.77], [1.56, 6.93, 41.26], [3.3, 7.9, 39.5], [1.56, 6.92, 38.99], [1.56, 8.89, 37.06], [1.56, 6.92, 35.13], [3.3, 7.9, 34.61], [1.57, 6.93, 32.88], [3.31, 7.91, 32.35], [1.61, 8.89, 30.53], [3.4, 7.86, 28.28], [1.41, 7.19, 27.64], [1.56, 4.93, 52.86], [6.78, 3.95, 52.24], [6.77, 5.92, 50.33], [6.77, 3.95, 48.42], [1.56, 4.93, 47.91], [6.77, 3.96, 46.15], [1.56, 4.94, 45.64], [6.77, 5.93, 43.71], [1.56, 4.93, 41.77], [6.77, 3.95, 41.26], [1.56, 4.92, 39.5], [6.77, 3.94, 38.99], [6.77, 5.92, 37.06], [6.77, 3.95, 35.13], [1.56, 4.93, 34.61], [6.77, 3.96, 32.88], [1.55, 4.95, 32.32], [6.82, 5.92, 30.45], [1.59, 5.04, 28.29], [6.76, 4.01, 27.95], [6.78, 7.9, 52.86], [5.04, 6.92, 52.24], [5.04, 8.89, 50.33], [5.03, 6.92, 48.42], [6.77, 7.9, 47.91], [5.04, 6.93, 46.15], [6.77, 7.91, 45.64], [5.04, 8.9, 43.71], [6.77, 7.91, 41.77], [5.04, 6.93, 41.26], [6.77, 7.9, 39.5], [5.03, 6.92, 38.99], [5.04, 8.89, 37.06], [5.04, 6.92, 35.13], [6.77, 7.9, 34.61], [5.04, 6.91, 32.87], [6.78, 7.9, 32.36], [5.01, 8.94, 30.49], [6.83, 7.98, 28.72], [5.25, 7.01, 28.05], [5.04, 4.93, 52.86], [3.3, 3.95, 52.24], [3.3, 5.92, 50.33], [3.3, 3.95, 48.42], [5.04, 4.93, 47.91], [3.3, 3.96, 46.15], [5.04, 4.94, 45.64], [3.3, 5.93, 43.71], [5.04, 4.93, 41.77], [3.3, 3.95, 41.26], [5.03, 4.92, 39.5], [3.3, 3.94, 38.99], [3.3, 5.92, 37.06], [3.3, 3.95, 35.13], [5.04, 4.93, 34.61], [3.3, 3.97, 32.86], [5.04, 4.93, 32.31], [3.25, 5.96, 30.33], [4.87, 4.95, 28.28], [3.11, 3.71, 28.13], [3.3, 1.96, 52.86], [1.56, 0.97, 52.24], [1.56, 2.95, 50.33], [1.56, 0.98, 48.42], [3.3, 1.96, 47.91], [1.56, 0.99, 46.15], [3.3, 1.97, 45.64], [1.56, 2.96, 43.71], [3.3, 1.96, 41.77], [1.56, 0.98, 41.26], [3.3, 1.95, 39.5], [1.56, 0.97, 38.99], [1.56, 2.95, 37.06], [1.56, 0.98, 35.13], [3.3, 1.96, 34.61], [1.56, 0.99, 32.89], [3.29, 1.98, 32.36], [1.49, 2.91, 30.46], [3.27, 1.87, 28.69], [1.53, 0.86, 27.68], [1.56, 10.87, 52.86], [6.78, 9.89, 52.24], [6.77, 11.87, 50.33], [6.77, 9.89, 48.42], [1.56, 10.87, 47.91], [6.77, 9.9, 46.15], [1.56, 10.88, 45.64], [6.77, 11.87, 43.71], [1.56, 10.88, 41.77], [6.77, 9.9, 41.26], [1.56, 10.87, 39.5], [6.77, 9.89, 38.99], [6.77, 11.87, 37.06], [6.77, 9.89, 35.13], [1.56, 10.87, 34.61], [6.78, 9.9, 32.9], [1.56, 10.88, 32.38], [6.78, 0.02, 30.44], [1.58, 10.82, 28.69], [6.88, 9.93, 28.06], [6.78, 1.96, 52.86], [5.04, 0.97, 52.24], [5.04, 2.95, 50.33], [5.03, 0.98, 48.42], [6.77, 1.96, 47.91], [5.04, 0.99, 46.15], [6.77, 1.97, 45.64], [5.04, 2.96, 43.71], [6.77, 1.96, 41.77], [5.04, 0.98, 41.26], [6.77, 1.95, 39.5], [5.03, 0.97, 38.99], [5.04, 2.95, 37.06], [5.04, 0.98, 35.13], [6.77, 1.96, 34.61], [5.03, 0.99, 32.88], [6.77, 1.97, 32.35], [5.04, 2.97, 30.44], [6.74, 2.02, 28.41], [5.02, 1.04, 28.01], [5.04, 10.87, 52.86], [3.3, 9.89, 52.24], [3.3, 11.87, 50.33], [3.3, 9.89, 48.42], [5.04, 10.87, 47.91], [3.3, 9.9, 46.15], [5.04, 10.88, 45.64], [3.3, 11.87, 43.71], [5.04, 10.88, 41.77], [3.3, 9.9, 41.26], [5.03, 10.87, 39.5], [3.3, 9.89, 38.99], [3.3, 11.87, 37.06], [3.3, 9.89, 35.13], [5.04, 10.87, 34.61], [3.3, 9.9, 32.9], [5.04, 10.87, 32.37], [3.29, 11.85, 30.51], [5.08, 10.89, 28.48], [3.27, 9.92, 28.0]], "relaxed_positions_A": [[5.65, 4.47, 8.01], [4.53, 10.28, 7.94], [3.22, 6.56, 7.62], [1.22, 0.95, 9.54], [2.49, 6.73, 9.17], [6.74, 4.22, 9.11], [3.51, 10.29, 9.13], [0.46, 2.47, 8.79], [2.83, 8.71, 9.33], [1.06, 5.39, 8.93], [2.18, 11.52, 8.64], [2.55, 1.63, 10.6], [0.97, 7.41, 10.61], [6.91, 0.14, 10.56], [3.63, 5.9, 10.45], [4.41, 10.78, 10.59], [5.96, 4.43, 10.67], [5.76, 11.17, 11.96], [4.68, 5.32, 11.92], [0.19, 7.84, 11.98], [3.41, 1.96, 12.11], [6.76, 9.56, 11.86], [3.6, 3.61, 12.12], [5.64, 6.99, 12.02], [4.86, 1.13, 12.12], [5.87, 4.49, 13.33], [4.56, 10.44, 13.33], [3.48, 5.94, 13.33], [0.0, 0.0, 13.33], [1.08, 7.39, 13.34], [2.4, 1.45, 13.34], [1.1, 0.69, 14.72], [2.38, 6.64, 14.72], [6.76, 4.11, 14.72], [3.67, 10.05, 14.72], [0.18, 2.42, 14.72], [3.3, 8.37, 14.72], [1.27, 4.99, 14.72], [2.21, 10.93, 14.72], [2.4, 1.45, 16.1], [1.08, 7.39, 16.1], [0.0, 0.0, 16.1], [3.48, 5.94, 16.1], [4.56, 10.44, 16.11], [5.87, 4.49, 16.11], [5.85, 11.19, 17.49], [4.57, 5.25, 17.49], [0.19, 7.78, 17.49], [3.28, 1.84, 17.49], [6.77, 9.46, 17.49], [3.65, 3.52, 17.49], [5.68, 6.9, 17.49], [4.74, 0.95, 17.49], [5.87, 4.49, 18.87], [4.56, 10.44, 18.87], [3.48, 5.94, 18.87], [0.0, 0.0, 18.87], [1.08, 7.39, 18.88], [2.4, 1.45, 18.88], [1.1, 0.69, 20.26], [2.38, 6.64, 20.26], [6.76, 4.11, 20.26], [3.67, 10.05, 20.26], [0.18, 2.42, 20.26], [3.3, 8.37, 20.26], [1.27, 4.99, 20.26], [2.21, 10.93, 20.26], [2.4, 1.47, 21.7], [1.07, 7.37, 21.67], [6.95, 0.08, 21.72], [3.48, 5.97, 21.65], [4.63, 10.51, 21.55], [5.82, 4.55, 21.57], [5.81, 11.17, 23.04], [4.64, 5.32, 23.06], [0.17, 7.84, 23.0], [3.29, 1.91, 23.05], [6.85, 9.52, 22.92], [3.76, 3.52, 22.96], [5.61, 7.04, 23.0], [4.67, 0.92, 23.17], [6.18, 4.58, 24.11], [4.38, 10.14, 24.05], [3.47, 5.86, 24.44], [6.81, 11.74, 24.58], [0.99, 7.52, 24.47], [2.34, 1.74, 24.53], [1.17, 0.74, 25.62], [2.22, 6.63, 25.72], [6.52, 4.01, 25.75], [3.74, 10.03, 25.65], [6.88, 2.28, 25.77], [3.36, 8.29, 25.89], [1.1, 5.06, 25.93], [2.31, 11.08, 25.55], [3.32, 5.92, 27.16], [5.05, 10.78, 26.34], [4.95, 4.25, 26.22], [3.3, 7.92, 52.85], [1.56, 6.94, 52.22], [1.56, 8.91, 50.32], [1.56, 6.94, 48.4], [3.3, 7.92, 47.89], [1.56, 6.95, 46.14], [3.3, 7.93, 45.63], [1.56, 8.92, 43.69], [3.3, 7.93, 41.76], [1.56, 6.95, 41.25], [3.3, 7.91, 39.49], [1.56, 6.94, 38.98], [1.56, 8.91, 37.05], [1.56, 6.94, 35.11], [3.3, 7.92, 34.6], [1.57, 6.94, 32.83], [3.3, 7.93, 32.32], [1.62, 8.91, 30.45], [3.39, 7.87, 28.3], [1.42, 7.19, 27.6], [1.56, 4.95, 52.85], [6.78, 3.97, 52.22], [6.77, 5.94, 50.32], [6.77, 3.97, 48.4], [1.56, 4.95, 47.89], [6.77, 3.98, 46.14], [1.56, 4.96, 45.63], [6.77, 5.95, 43.69], [1.56, 4.95, 41.76], [6.77, 3.97, 41.25], [1.56, 4.94, 39.49], [6.77, 3.96, 38.98], [6.77, 5.94, 37.05], [6.77, 3.97, 35.11], [1.56, 4.95, 34.6], [6.77, 3.98, 32.83], [1.55, 4.96, 32.29], [6.81, 5.93, 30.37], [1.6, 5.03, 28.28], [6.77, 3.99, 27.87], [6.78, 7.92, 52.85], [5.04, 6.94, 52.22], [5.04, 8.91, 50.32], [5.03, 6.94, 48.4], [6.77, 7.92, 47.89], [5.03, 6.95, 46.14], [6.77, 7.93, 45.63], [5.04, 8.92, 43.69], [6.77, 7.93, 41.76], [5.04, 6.95, 41.25], [6.77, 7.91, 39.49], [5.03, 6.94, 38.98], [5.04, 8.91, 37.05], [5.04, 6.94, 35.11], [6.77, 7.92, 34.6], [5.04, 6.94, 32.82], [6.78, 7.92, 32.32], [5.01, 8.96, 30.43], [6.83, 8.0, 28.64], [5.24, 7.05, 27.97], [5.04, 4.95, 52.85], [3.3, 3.97, 52.22], [3.3, 5.94, 50.32], [3.3, 3.97, 48.4], [5.03, 4.95, 47.89], [3.3, 3.98, 46.14], [5.03, 4.96, 45.63], [3.3, 5.95, 43.69], [5.03, 4.95, 41.76], [3.3, 3.97, 41.25], [5.03, 4.94, 39.49], [3.3, 3.96, 38.98], [3.3, 5.94, 37.05], [3.3, 3.97, 35.11], [5.03, 4.95, 34.6], [3.3, 3.99, 32.81], [5.04, 4.95, 32.29], [3.27, 5.97, 30.29], [4.9, 4.98, 28.24], [3.15, 3.73, 28.07], [3.3, 1.98, 52.85], [1.56, 0.99, 52.22], [1.56, 2.97, 50.32], [1.56, 1.0, 48.4], [3.3, 1.98, 47.89], [1.56, 1.01, 46.14], [3.3, 1.98, 45.63], [1.56, 2.98, 43.69], [3.3, 1.98, 41.76], [1.56, 1.0, 41.25], [3.3, 1.97, 39.49], [1.56, 0.99, 38.98], [1.56, 2.97, 37.05], [1.56, 1.0, 35.11], [3.3, 1.98, 34.6], [1.56, 1.01, 32.84], [3.29, 1.99, 32.33], [1.5, 2.95, 30.4], [3.25, 1.89, 28.6], [1.47, 0.91, 27.62], [1.56, 10.89, 52.85], [6.78, 9.91, 52.22], [6.77, 11.89, 50.32], [6.77, 9.91, 48.4], [1.56, 10.89, 47.89], [6.77, 9.92, 46.14], [1.56, 10.9, 45.63], [6.77, 11.89, 43.69], [1.56, 10.9, 41.76], [6.77, 9.92, 41.25], [1.56, 10.89, 39.49], [6.77, 9.91, 38.98], [6.77, 11.88, 37.05], [6.77, 9.91, 35.11], [1.56, 10.89, 34.6], [6.77, 9.91, 32.84], [1.56, 10.9, 32.36], [6.77, 0.03, 30.39], [1.57, 10.83, 28.61], [6.86, 9.96, 27.99], [6.78, 1.98, 52.85], [5.04, 0.99, 52.22], [5.04, 2.97, 50.32], [5.03, 1.0, 48.4], [6.77, 1.98, 47.89], [5.03, 1.01, 46.14], [6.77, 1.98, 45.63], [5.04, 2.98, 43.69], [6.77, 1.98, 41.76], [5.04, 1.0, 41.25], [6.77, 1.97, 39.49], [5.03, 0.99, 38.98], [5.04, 2.97, 37.05], [5.04, 1.0, 35.11], [6.77, 1.98, 34.6], [5.03, 1.01, 32.83], [6.77, 1.99, 32.33], [5.03, 3.0, 30.38], [6.7, 2.03, 28.47], [5.02, 1.07, 27.95], [5.04, 10.89, 52.85], [3.3, 9.91, 52.22], [3.3, 11.89, 50.32], [3.3, 9.91, 48.4], [5.03, 10.89, 47.89], [3.3, 9.92, 46.14], [5.03, 10.9, 45.63], [3.3, 11.89, 43.69], [5.03, 10.9, 41.76], [3.3, 9.92, 41.25], [5.03, 10.89, 39.49], [3.3, 9.91, 38.98], [3.3, 11.88, 37.05], [3.3, 9.91, 35.11], [5.03, 10.89, 34.6], [3.3, 9.92, 32.86], [5.04, 10.89, 32.34], [3.29, 11.87, 30.44], [5.07, 10.91, 28.45], [3.27, 9.93, 27.94]], "largest_force_eV_per_A": 0.064}, "notes_on_the_results": {"warnings": ["TaVO₅'s bare levels, and so the dipole, are those of its partly filled plane, and may be far from a real surface's. So may the line-up, where the crystals hardly bond.", "In the slab of Zr₂N₂S, the elements' potentials have shifted from the bulk's by amounts that differ by 0.37 eV, and their mean places its edges.", "In r²SCAN's narrower gaps the two crystals' bands overlap, so charge that passes between them may make the offsets too small.", "The joined cell has rearranged, moving an atom of O in TaVO₅ by 1.4 Å, and another search could end elsewhere."]}, "run_times": ["structure search with the learned potential PET-MAD and D3 (258 atoms): 747 s on 16 vCPUs (AMD EPYC).", "r²SCAN+rVV10 potentials and edges of a bulk crystal in our DFT code, 2 runs (10 to 28 atoms): 8 to 12 s each on 16 vCPUs (AMD EPYC, Intel Xeon).", "HSE06 band edges of a bulk crystal in our DFT code (28 atoms): 8 s on 60 vCPUs (AMD EPYC).", "HSE06 band edges of a bulk crystal in our DFT code (10 atoms): 9 s on 16 vCPUs (AMD EPYC).", "r²SCAN+rVV10 relaxation of a slab in our DFT code, 3 runs (98 to 258 atoms): 256 to 1,492 s each on 16 vCPUs (Intel Xeon).", "r²SCAN+rVV10 single point of a slab in our DFT code, 3 runs (98 to 258 atoms): 75 to 631 s each on 16 vCPUs (Intel Xeon)."]}